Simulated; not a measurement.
{"title": "Ordered monolayers of R–Si(OH)₃ (R = 11-hydroxyundecyl) on β-Si₃N₄(0001) with 6.0 OH and 6.0 NH per nm²", "method": "Plane-wave PAW DFT in VASP 6.6.1, at 0 K with no vibrations. rev-vdW-DF2 relaxed the structures, and r²SCAN+rVV10, optB88-vdW and BEEF-vdW are single points on those. The three vdW-DFs use VASP's recommended PAW datasets at 500 eV, and r²SCAN+rVV10 harder ones at 600 eV. The single points have real-space projectors, a dipole correction and on a metal a finer mesh of k-points than the relaxations. Smearing is Gaussian, of 0.15 eV on a metal and otherwise 0.03, and energies are extrapolated to none. At each density, rigid molecules with extended chains were packed from random starts, the learned potential PET-MAD-S with D3 relaxed and varied the best of those, and DFT relaxed the lowest few. The free molecule is the lowest of up to four conformers, with its chain extended.", "known_errors": "This kind of calculation missed our marks against measured monolayers, each of which was compared at its measured density, or else at the one with the lowest energy per molecule. For 33 layers the change of work function was off by 0.5 to 0.6 eV (69 to 87%, by the functional), mostly too negative, which is about as poor as guessing one value. Only 8 of those were measured from a clean face, and there rev-vdW-DF2 was off by 0.4 eV (56%). The tilts of 22 were off by 23° (109%), mostly too large. The thicknesses of 13 were off by 18%, and the densities of 18 by 19%, both mostly too small. The energies are unchecked. A second, harder search of 55 random layers found a packing over 0.1 eV lower for 3 of them, by up to 0.3 eV (16%). It moved their changes of work function, which depend strongly on the packing, by about 0.14 eV (12%) on average, and by up to 1.6 eV. Finer k-points moved 16 layers' energies by at most 0.02 eV (0.3% on average). The layer is a perfect crystal with at most three molecules in its cell, on a flat face. So small a cell can space the heads unevenly, which overstates a layer's crowding. A real layer has disordered chains, domains and pinholes, and may rebuild the face, as thiolates do on Cu, Ag and Au by binding adatoms. The search started from the stated form of the head, with acidic protons free to move, so another form may be lower. No barrier to forming the layer, or to its falling apart, was calculated. The energies leave out the entropy that a gas loses on binding, and any solvent, so they don't by themselves say which density forms. Its silanols aren't condensed with each other, as a real silane layer's partly are.", "face": {"name": "β-Si₃N₄(0001) with 6.0 OH and 6.0 NH per nm²", "made": "The slab was cut from the bulk crystal, with five atomic planes. Its lowest layers are held at the bulk's places, and their cut bonds are capped with H. Its top was annealed with the learned potential PET-MAD-S 1.6, and r²SCAN+rVV10 then chose among several forms. It keeps the lattice constants of r²SCAN+rVV10, and was relaxed again in each layer's own cell.", "caveat": "The crystal's own narrow channels run straight through the slab, to its held back. Its lowest empty level lies at its back.", "known_error": "The values are for the face as it was prepared, unless a doubt says otherwise."}, "molecule": {"formula": "C₁₁H₂₆O₄Si", "smiles": "O[Si](O)(O)CCCCCCCCCCCO", "R": "11-hydroxyundecyl"}, "equation": "O–H* + R–Si(OH)₃ → O–Si(OH)₂R* + H₂O", "notation": "* marks what is on the face, and a negative energy is downhill from the clean face and the gas. A tilt is from the face's normal, and the thickness runs from the clean face's highest atom to each molecule's highest, both other than H, and is averaged over the cell's molecules. The change of work function is that of the vacuum level over the face, against that under the slab. It leaves out band bending.", "layers": [{"molecules_per_nm²": 4.0, "area_per_molecule_Å²": 25.0, "molecules_in_the_cell": 2, "k_points": "3×3", "energy_per_area_in_rev-vdW-DF2_eV_per_nm²": -4.9, "tilt_of_each_tail_degrees": [4, 2], "thickness_Å": 16.8, "gauche_bonds_within_the_cell's_tails": 0, "each_molecule's_bonds_to_the_face_Å": ["Si–O 1.64", "Si–O 1.66"], "packings_relaxed_with_the_potential": 80, "DFT's_other_packings_above_it_eV_per_molecule": [0.02, 0.02]}, {"molecules_per_nm²": 2.0, "area_per_molecule_Å²": 50.0, "molecules_in_the_cell": 1, "k_points": "3×3", "energy_per_area_in_rev-vdW-DF2_eV_per_nm²": -3.1, "tilt_of_each_tail_degrees": [70], "thickness_Å": 7.1, "gauche_bonds_within_the_cell's_tails": 0, "each_molecule's_bonds_to_the_face_Å": ["Si–O 1.69"], "packings_relaxed_with_the_potential": 80, "DFT's_other_packings_above_it_eV_per_molecule": [0.03, 0.04]}], "between_the_densities": {"molecules_per_nm²_with_the_lowest_energy_per_molecule": {"rev-vdW-DF2": 2.0, "r²SCAN+rVV10": 2.0, "optB88-vdW": 2.0, "BEEF-vdW": 2.0}, "one_density_is_within_0.05_eV_of_the_lowest_in_every_method": true, "note": "An added molecule's energy is a small difference between two layers, which magnifies their errors several times."}, "structure_of_one_layer": {"molecules_per_nm²": 4.0, "cell_Å": [[6.579, 3.798, 0.0], [-6.579, 3.798, 0.0], [0.0, 0.0, 48.0]], "atoms_Å": ["Si 1.52 2.21 2.20 held", "H 1.97 1.46 1.00 held", "Si 3.91 4.01 2.20 held", "H 4.33 4.77 1.00 held", "Si 1.15 5.18 2.20 held", "H 0.28 5.16 1.00 held", "N 2.19 3.80 2.20 held", "N -0.20 2.39 2.20 held", "H -0.66 2.73 1.36 held", "N -1.97 6.22 2.20 held", "H -2.03 5.66 1.36 held", "N -4.41 2.78 2.20 held", "H -3.89 3.00 1.36 held", "Si -1.52 5.39 3.65 held", "Si -3.91 3.59 3.65 held", "Si -1.15 2.42 3.65 held", "N -2.19 3.80 3.65 held", "N 0.20 5.20 3.65 held", "N 1.97 1.37 3.65 held", "N 4.41 4.82 3.65 held", "Si 1.52 2.21 5.11", "Si 3.92 4.01 5.11", "Si 1.15 5.18 5.11", "N 2.20 3.80 5.13", "N -0.21 2.40 5.10", "N -1.96 6.21 5.11", "N -4.41 2.79 5.12", "Si -1.51 5.39 6.59", "Si -3.94 3.59 6.60", "Si -1.15 2.43 6.58", "N -2.21 3.80 6.70", "N 0.20 5.16 6.57", "N 1.98 1.40 6.58", "N 4.40 4.83 6.56", "Si 1.55 2.21 8.05", "Si 3.92 4.05 8.02", "Si 1.13 5.13 8.05", "N 2.23 3.80 8.18", "N -0.14 2.41 7.96", "H -0.58 2.85 8.77", "N -1.96 6.29 7.98", "H -2.20 5.69 8.78", "N -4.51 2.75 7.98", "H -4.02 2.99 8.85", "O 1.99 1.50 9.47", "H -5.18 4.57 9.82", "O 4.47 4.89 9.36", "O 0.24 4.95 9.44", "Si -0.31 5.80 10.74", "O -1.93 5.41 10.81", "O -0.02 7.40 10.45", "C 0.45 5.40 12.39", "C -0.48 5.72 13.57", "C 0.27 5.73 14.90", "C -0.61 5.93 16.13", "C 0.19 5.99 17.43", "C -0.68 6.10 18.68", "C 0.13 6.14 19.97", "C -0.74 6.20 21.23", "C 0.06 6.23 22.53", "C -0.85 6.27 23.76", "C -0.10 6.39 25.08", "O -0.97 6.48 26.21", "H -2.56 6.10 11.13", "H -0.65 7.85 9.82", "H 0.77 4.34 12.44", "H 1.37 6.00 12.47", "H -0.98 6.70 13.44", "H -1.31 4.98 13.62", "H 1.04 6.54 14.87", "H 0.84 4.79 15.01", "H -1.21 6.86 16.01", "H -1.35 5.10 16.19", "H 0.83 5.09 17.51", "H 0.89 6.85 17.38", "H -1.38 5.24 18.72", "H -1.32 7.00 18.61", "H 0.80 5.26 20.02", "H 0.81 7.02 19.96", "H -1.39 7.09 21.18", "H -1.42 5.33 21.23", "H 0.73 7.11 22.53", "H 0.72 5.34 22.59", "H -1.54 7.13 23.67", "H -1.49 5.37 23.80", "H 0.54 5.50 25.25", "H 0.59 7.27 25.04", "H -1.45 7.34 26.16", "Si -2.69 1.46 10.88", "O -3.62 0.14 11.30", "O -3.59 2.85 10.74", "C -1.47 1.76 12.25", "C -2.22 1.92 13.59", "C -1.30 2.07 14.81", "C -2.10 2.17 16.11", "C -1.25 2.25 17.37", "C -2.10 2.32 18.64", "C -1.29 2.38 19.94", "C -2.16 2.39 21.19", "C -1.36 2.44 22.49", "C -2.22 2.28 23.75", "C -1.40 2.34 25.03", "O -2.09 1.61 26.06", "H -4.21 -0.21 10.59", "H -3.10 3.71 10.80", "H -0.72 0.95 12.32", "H -0.90 2.68 12.02", "H -2.90 2.79 13.54", "H -2.87 1.04 13.75", "H -0.66 2.96 14.69", "H -0.61 1.21 14.85", "H -2.77 3.05 16.05", "H -2.77 1.29 16.18", "H -0.58 1.37 17.43", "H -0.59 3.14 17.32", "H -2.77 1.44 18.68", "H -2.77 3.20 18.59", "H -0.60 1.51 19.98", "H -0.64 3.28 19.93", "H -2.86 3.25 21.16", "H -2.80 1.49 21.20", "H -0.78 3.39 22.54", "H -0.60 1.63 22.48", "H -3.01 3.05 23.77", "H -2.73 1.31 23.72", "H -0.40 1.89 24.86", "H -1.24 3.39 25.35", "H -1.86 1.98 26.93"]}, "run_times": ["rev-vdW-DF2 relaxation of a molecule in VASP, with the learned potential PET-MAD-S choosing the steps, 3 runs (42 atoms): 649 to 907 s each on 32 vCPUs (AMD EPYC).", "single points of a molecule in VASP, in rev-vdW-DF2, optB88-vdW, BEEF-vdW (42 atoms): 498 s on 32 vCPUs (AMD EPYC).", "single points of a molecule in VASP, in r²SCAN+rVV10 (42 atoms): 522 s on 32 vCPUs (AMD EPYC).", "rev-vdW-DF2 relaxation of a molecule in VASP, with the learned potential PET-MAD-S choosing the steps (3 atoms): 206 s on 8 vCPUs (AMD EPYC).", "single points of a molecule in VASP, in rev-vdW-DF2, optB88-vdW, BEEF-vdW (3 atoms): 410 s on 8 vCPUs (AMD EPYC).", "single points of a molecule in VASP, in r²SCAN+rVV10 (3 atoms): 295 s on 8 vCPUs (AMD EPYC).", "search over packings with the learned potential PET-MAD-S and D3 (128 atoms): 999 s on 32 vCPUs (Intel Xeon).", "rev-vdW-DF2 relaxation in VASP, with the learned potential PET-MAD-S choosing the steps, 6 runs (89 to 128 atoms): 374 to 1,574 s each on 32 vCPUs (AMD EPYC, Intel Xeon).", "rev-vdW-DF2 relaxation in VASP, with the learned potential PET-MAD-S choosing the steps, 3 runs (50 atoms): 718 to 1,266 s each on 16 vCPUs (AMD EPYC, Intel Xeon).", "single points in VASP, in rev-vdW-DF2, optB88-vdW, BEEF-vdW, 2 runs (89 to 128 atoms): 610 to 705 s each on 32 vCPUs (AMD EPYC).", "single points in VASP, in r²SCAN+rVV10, 3 runs (50 to 128 atoms): 387 to 1,350 s each on 32 vCPUs (AMD EPYC, Intel Xeon).", "single points in VASP, in rev-vdW-DF2, with spin, 2 runs (89 to 128 atoms): 389 to 723 s each on 32 vCPUs (AMD EPYC).", "single points in VASP, in rev-vdW-DF2, optB88-vdW, BEEF-vdW (50 atoms): 761 s on 16 vCPUs (AMD EPYC).", "search over packings with the learned potential PET-MAD-S and D3 (89 atoms): 493 s on 16 vCPUs (AMD EPYC)."]}